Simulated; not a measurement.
{"property": "structure and energy of a dislocation's core", "host": "ZnTe", "host_structure": "zinc-blende", "dislocation": "30° Shockley partial", "burgers_vector": "1/6⟨112⟩, 2.50 Å long", "line": "⟨110⟩", "glide_plane": "{111}", "form": "Zn core: glide set, unreconstructed; Te core: a bonding that the learned potential proposed", "series": "The 30° Shockley partial by host and by form, and the dislocations of ZnTe.", "cell": "A periodic cell of 288 atoms, 8.6 Å long along the line, has two straight dislocations of opposite sign, joined by a ribbon of intrinsic stacking fault. Each lies 21 Å from the nearest other, and the cell was strained to cancel its mean stress, except along the line. The two cores are chemically unlike, and can carry opposite charges, which shifts each one's electrostatic potential.", "method": "Plane-wave PAW DFT, at 0 K, with no vibrations or spin–orbit coupling. Every run has a cutoff of 330 eV (the middle of its fade, and below the program's default for many elements), with the DFT code's larger frozen core for Te, and Gaussian smearing of 0.01 eV. r²SCAN relaxed the structures, at its own lattice. The values in HSE06 and a dielectric-dependent r²SCAN hybrid (12.7% exact exchange, which is 1/ε∞ in r²SCAN) are single points on those. Each supercell's energy follows the DFT code's search for lower electronic states, magnetic ones included. Forces are under 0.005 eV/Å on a 1×1×2 k-mesh that is shifted by a quarter step. The final energies and bands are on Γ-centred meshes, of 1×1×6 in r²SCAN, and 1×1×4 in HSE06 and the dielectric-dependent r²SCAN hybrid.", "search": "Classical potentials, fitted to other crystals of this sort or to this one, relaxed 693 starts from elasticity, some after heating. DFT relaxed 3 of their low or well-known forms. The learned potential PET-MAD then relaxed 480 random leaps from the lowest, and DFT relaxed 3 of its other forms. Only neutral, stoichiometric cells of this period were tried.", "definition": "Energies are for each Å of one dislocation, as the mean of the two. The excess is over the same atoms in the perfect crystal, and depends on this cell. The core's energy is that less the array's anisotropic elastic energy and the fault's, such that a lone dipole of width d along x has 2 E_core + 2 K ln(d/b) + γd. So it depends on the choice of b as the core's radius. The excess volume is the cell's over the crystal's for the same atoms, at the crystal's length along the line. Forms are compared by the core's energy, with r²SCAN's elastic and fault energies in every method.", "known_errors": "This kind of calculation missed its check against measurements. Only 4 of 11 HSE06 level depths were within a factor of 1.5 (median error 61%), and those of partials in CdTe, ZnSe and GaN, which charge each other in these cells, were 680–850% too deep. r²SCAN matched 9 of 11 imaged forms, no better than guessing, missing AlN's edge and GaN's mixed core. Two spacings in CdTe were 1% and 11% too wide. Energies and bond lengths are unchecked. For the lowest forms of 12 partials and Lomer dislocations, a cell with 1.8 times the atoms changed the core's energy by 0.005 eV/Å (2%) on average, and the array's HSE06 gap by 0.05 eV (5%). Split and metallic cores can change several times as much. In 19 random cases, twice as many leaps from another seed found a lower form twice, by up to 0.015 eV/Å (4%), and once missed the first search's, by 0.07 eV/Å (12%). In 58 tests of r²SCAN, PBEsol and RPBE on small cells, these settings gave forces within 0.5% of those at 600 eV with the default cores.", "excess_energy_eV_per_ang": {"r²SCAN": 0.282, "HSE06": 0.272, "dielectric-dependent r²SCAN hybrid": 0.288}, "in_r²SCAN": {"core_energy_eV_per_ang": 0.12, "elastic_energy_eV_per_ang": 0.146, "prefactor_K_eV_per_ang": 0.082, "fault_energy_mJ_per_m2": 22, "excess_volume_ang3_per_ang": 1.8, "crystal": {"lattice_ang": {"a": 6.115}, "stiffness_GPa": {"C11": 72, "C12": 39, "C44": 34}}}, "forms": {"energy_over_r²SCAN's_lowest_form_eV_per_ang": {"Zn core: glide set, unreconstructed; Te core: a bonding that the learned potential proposed": {"r²SCAN": 0.0, "HSE06": 0.0, "dielectric-dependent r²SCAN hybrid": 0.0}, "glide set, unreconstructed": {"r²SCAN": 0.004, "HSE06": 0.003, "dielectric-dependent r²SCAN hybrid": 0.003}, "Te core: shuffle set, without the glide set's core column; Zn core: another bonding, which relaxed from the start 'shuffle set, without the glide set's core column'": {"r²SCAN": 0.253, "HSE06": 0.278, "dielectric-dependent r²SCAN hybrid": 0.28}}, "agreement": "No method puts another form more than 0.005 eV/Å below r²SCAN's lowest.", "starts_that_gave_no_form_of_their_own": {"glide set, with its core atoms paired along the line": "It became like the form: glide set, unreconstructed."}}, "Kohn_Sham_levels": {"about": "In eV above the perfect crystal's valence edge, as the potential at the atoms farthest from the cores places it, and at the mesh's k-points. They include the shifts from the array's strain and its fault. Where has_gap is false, bands overlap or are partly filled. bands has up to four filled and four empty ones that reach into the gap (in a magnetic cell each is one spin's), each as its lowest and highest level, its filling, and at its end nearest mid-gap its shares within 2.3 bonds of the Zn core and the Te core (where an even spread gives 0.12).", "r²SCAN": {"crystal's_gap": 1.8, "highest_filled_level": 0.44, "lowest_empty_level": 1.64, "has_gap": true}, "HSE06": {"crystal's_gap": 2.24, "highest_filled_level": 0.5, "lowest_empty_level": 2.08, "has_gap": true, "bands": [[-0.11, 0.07, 1.0, 0.03, 0.4], [-0.09, 0.15, 1.0, 0.01, 0.58], [-0.03, 0.29, 1.0, 0.0, 0.84], [0.25, 0.5, 1.0, 0.0, 0.85], [2.08, 2.85, 0.0, 0.88, 0.0], [2.14, 2.85, 0.0, 0.26, 0.06]]}, "dielectric-dependent r²SCAN hybrid": {"crystal's_gap": 2.5, "highest_filled_level": 0.49, "lowest_empty_level": 2.26, "has_gap": true}}, "structure_in_r²SCAN": {"about": "z is along the line, and y normal to {111}. The atoms nearest to a core are given as element, x, y and z in Å from its middle, and Löwdin charge in e (less the cell's mean). Atoms count as bonded within 1.2 times the crystal's bond, and like ones that share no unlike neighbour within 1.22 times their covalent radii's sum and 1.4 bonds (1.5 if both lack a neighbour). A core is named after the element of most of its oddly bonded atoms.", "cell_ang": [[23.18, -21.21, 1.03], [21.87, 21.21, -1.19], [0.0, 0.0, 8.65]], "Zn core": {"period_ang": 4.32, "in_8.65_ang_of_line": {"rings_of_3_4_5_or_7_atoms": {}, "atoms_without_their_four_usual_neighbours": {"Zn bonded to 3 Te": 2}}, "shortest_and_longest_bonds_ang": {"Zn–Te": [2.56, 2.72]}, "least_and_greatest_bond_angle_deg": [93, 125], "least_and_greatest_Voronoi_volume_percent_over_the_crystal's": [-2.4, 14.9], "atoms": ["Zn -0.01 0.16 6.02 1.00", "Zn -0.01 0.16 1.70 1.00", "Te 2.18 -1.02 1.10 -1.05", "Te 2.18 -1.02 5.42 -1.05", "Te -2.21 -1.01 6.60 -1.05", "Te -2.21 -1.01 2.28 -1.05", "Te 0.00 2.72 6.07 -1.06", "Te 0.00 2.72 1.75 -1.06", "Zn 3.48 -0.07 7.61 1.04", "Zn 3.48 -0.07 3.28 1.04", "Zn -3.51 -0.06 0.09 1.04", "Zn -3.51 -0.06 4.41 1.04", "Zn -1.30 3.56 3.93 1.05", "Zn -1.30 3.56 8.25 1.05", "Zn -1.94 -3.69 2.55 1.04", "Zn -1.94 -3.69 6.87 1.04", "Zn 1.94 -3.71 0.80 1.04", "Zn 1.94 -3.72 5.13 1.04", "Zn 2.51 3.53 5.81 1.05", "Zn 2.51 3.53 1.48 1.05", "Te 3.66 2.56 7.94 -1.05", "Te 3.66 2.56 3.62 -1.05", "Te -3.69 2.55 8.47 -1.05", "Te -3.69 2.55 4.14 -1.05", "Te -0.60 -4.49 0.44 -1.04", "Te -0.60 -4.49 4.76 -1.04"]}, "Te core": {"period_ang": 8.65, "in_8.65_ang_of_line": {"rings_of_3_4_5_or_7_atoms": {"4": 1}, "atoms_without_their_four_usual_neighbours": {"Te bonded to 3 Zn": 2}}, "shortest_and_longest_bonds_ang": {"Zn–Te": [2.56, 2.75]}, "least_and_greatest_bond_angle_deg": [84, 134], "least_and_greatest_Voronoi_volume_percent_over_the_crystal's": [-2.6, 9.6], "atoms": ["Zn 0.32 0.33 1.98 1.03", "Zn -0.80 0.33 5.41 1.03", "Te 1.51 -0.47 4.31 -1.06", "Te 1.49 -0.52 8.51 -0.99", "Te -1.98 -0.48 7.55 -1.00", "Te -1.99 -0.44 3.09 -1.05", "Te -0.16 3.00 1.57 -1.04", "Te -0.26 3.00 5.81 -1.04", "Zn 1.63 -3.05 0.36 1.05", "Zn 1.61 -3.07 4.64 1.05", "Zn -2.08 -3.03 7.15 1.05", "Zn -2.04 -3.07 2.85 1.05", "Zn 3.89 0.37 0.00 1.04", "Zn 3.94 0.45 4.32 1.05", "Te -0.85 -3.99 0.64 -1.06", "Te -0.85 -4.00 4.98 -1.05", "Zn -1.50 3.82 7.99 1.04", "Zn -1.48 3.95 3.64 1.04", "Zn -4.37 0.42 7.41 1.04", "Zn -4.41 0.51 3.08 1.05", "Zn 2.29 3.85 6.06 1.04", "Zn 2.32 3.93 1.72 1.04", "Te 3.64 3.04 8.27 -1.05", "Te 3.66 3.08 3.94 -1.05", "Te 2.85 -3.98 6.80 -1.05", "Te 2.87 -4.00 2.48 -1.04"]}}, "run_times": ["r²SCAN relaxations of a clean dipole's atoms and cell, in the DFT code, 3 runs (284 to 288 atoms): 38 to 235 s each on one H200.", "r²SCAN single point of a clean dipole, with a search for lower electronic states, in the DFT code (288 atoms): 27 s on one H200.", "HSE06 single point of a clean dipole, with a search for lower electronic states, in the DFT code (288 atoms): 54 s on one H200.", "dielectric-dependent r²SCAN hybrid single point of a clean dipole, with a search for lower electronic states, in the DFT code (288 atoms): 69 s on one H200.", "r²SCAN relaxations of the stacking fault alone, in the DFT code (12 atoms): 91 s on 8 vCPUs (AMD EPYC).", "a search for other forms of the cores, with the learned potential PET-MAD, 3 runs (284 to 288 atoms): 324 to 595 s each on 16 vCPUs (AMD EPYC).", "r²SCAN single point of the perfect supercell, with a search for lower electronic states, in the DFT code (288 atoms): 27 s on one H200.", "HSE06 single point of the perfect supercell, with a search for lower electronic states, in the DFT code (288 atoms): 41 s on one H200.", "dielectric-dependent r²SCAN hybrid single point of the perfect supercell, with a search for lower electronic states, in the DFT code (288 atoms): 61 s on one H200.", "r²SCAN relaxations of a clean dipole's atoms and cell, in the DFT code (288 atoms): 53 s on one H100."]}